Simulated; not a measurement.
{"reaction": "Co(tmeda)Cl2 + H → Co(tmeda)Cl + HCl", "what": "Abstraction in the gas: H takes Cl from Co.", "abbreviations": {"tmeda": "tetramethylethylenediamine, C6H16N2"}, "about": "One reaction of two uncharged molecules in the gas. The first is a precursor for atomic layer or chemical vapour deposition, a fragment of one or the product of its earlier exchanges, and the other a co-reactant, etchant, by-product or radical that it may meet. Such reactions run where doses overlap, and are only analogues of those on a surface. The reaction was listed by rule, so the same pair may react faster in another way, and its molecules may never have been made. Each is taken as a monomer, though some, such as BH3 and many of Al's, dimerise. Formulas show which atoms are joined, and no multiple bonds.", "method": {"program": "PySCF 2.15.1, in Gaussian basis sets with density fitting. Elements beyond Kr have scalar-relativistic core potentials, and lighter ones no relativity.", "search": "The learned potential OrbMol-v2 searched each molecule's shapes, conformers and spins. It sought the path from random guesses with the bonds half made, and by drawing the free molecules together, and followed each saddle down on both sides. Isomers of one complex are taken to interconvert freely.", "structures": "The lowest few forms of each molecule and the lowest path's saddles were relaxed in ωB97X-D3(BJ), in def2-TZVP with def2-SVP on C and H. So were that path's intermediates, and the reactants' complex and the deepest one where the potential binds them by over 34 kJ/mol, in one whole spin. That functional also gave the harmonic vibrations (by finite differences), the dipoles, the Mayer bond orders and the Hirshfeld charges, whose free atoms are spherical, spin-restricted Hartree–Fock ones.", "energies": "Single points on those structures in def2-TZVPD, with no counterpoise correction. ωB97M-V is the main method, and each molecule has the spin that is lowest in it. Open shells are unrestricted, and so is a singlet saddle, pair's complex or molecule with a partly filled d shell, where ωB97X-D3(BJ) finds that lower. Those states were tested for stability only in that functional, from which the others start. The d⁰ molecules of Cr, Ru and Os were tested too, unless a doubt says otherwise, but are taken as open shells only where all four functionals prefer that by 8 kJ/mol or more, since exact exchange favours it. Other singlet molecules are restricted and untested. r²SCAN has no exact exchange, and usually puts barriers too low. Spin–orbit coupling is left out, but for the levels of free O, OH and halogen atoms, which are from separate first-order PBE0 runs in our DFT code.", "thermal_terms": "Ideal gases at 1 bar, of rigid rotors with unscaled harmonic vibrations, each in one conformer. The entropy of modes under about 100 cm⁻¹ is damped by Grimme's formula. All the methods share these terms.", "rates": "Transition-state theory from the free reactants over each saddle, with Eckart's tunnelling. That is in series with their meeting, as hard spheres 5 Å across, and with the products' parting, by detailed balance with such a meeting (or for a single product, with its falling apart at kT/h). They're forward rates, in the limit of high pressure, with any complex in a steady state. An error of 10 kJ/mol changes one eightfold at 300 °C. The shared entropies' error can be tenfold too, and isn't in the spread."}, "known_errors": ["Against measurements on small molecules, ωB97M-V missed three of our five marks. Its reaction enthalpies are off by 7 kJ/mol on average (8%) in 27 cases with no transition metal, which passed, and by 20 (24%) in 14 with one, which missed. Its 16 rates of abstraction are off threefold on average, which passed. Its 12 other rates are off twentyfold, and their changes between like cases by 106%, which missed. The worst are its only two of transition metals: Ti(NMe2)4 with NH3 is ten million times too slow, for no known reason, and Fe(CO)4 with H2, which changes spin, 20,000 times too fast. Its 20 activation energies are off by 7 kJ/mol (42%), which missed. In that order CCSD(T), which lacks that Ti case, is off by 6%, 16%, elevenfold, eightfold and 21%. Four more cases have no calculated rate. Nearly all the rates are of silanes and germanes, and none is of Mo, W, Ru, Rh or Ir, nor of an exchange between centres, a silylation, an addition to an oxo or a transfer of O.", "In 47 random cases with a rate, most of them small, a separate search from other random starts gave one over ten times higher in 1 (2%), by 300,000 times, and over ten times lower in 2.", "DFT refines only the potential's lowest saddle for a stage, unless that fails. "], "molecules": {"Co(tmeda)Cl2": {"spin": "quartet", "reacting_bonds": ["Co–Cl 2.21 Å, order 0.85"], "charges_e": ["Co +0.26"], "dipole_D": 8.75, "symmetry_number": 2}, "H": {"spin": "doublet", "dipole_D": 0.0, "symmetry_number": 1}, "Co(tmeda)Cl": {"spin": "triplet", "charges_e": ["Co -0.02"], "dipole_D": 9.25, "symmetry_number": 1}, "HCl": {"spin": "singlet", "reacting_bonds": ["H–Cl 1.28 Å, order 0.99"], "dipole_D": 1.26, "symmetry_number": 1}}, "reaction_enthalpy_at_298_K_kJ_mol": {"ωB97M-V": -21.5, "PW6B95-D3(BJ)": -17.1, "PBE0-D3(BJ)": -6.4, "r²SCAN-D4": -20.7, "range": "15.1 kJ/mol, 92% of their mean size", "signs": "agree"}, "of_which_zero_point_kJ_mol": 10.4, "reaction_entropy_at_298_K_J_mol_K": 51.4, "ωB97M-V_reaction_free_energy_at_1_bar_kJ_mol": {"100 °C": -40.5, "200 °C": -45.0, "300 °C": -49.3, "400 °C": -53.3}, "paths": [{"whole_spin": "triplet", "tries": 208, "path": "The lowest found. A lower one may exist.", "stages": [{"saddle_between": "the reactants' complex and the products' complex, by descents in DFT", "imaginary_mode_cm-1": "34i", "enthalpy_over_the_free_reactants_at_298_K_kJ_mol": {"ωB97M-V": -52.9, "PW6B95-D3(BJ)": -53.7, "PBE0-D3(BJ)": -50.3, "r²SCAN-D4": -79.7, "range": "29.4 kJ/mol, 50% of their mean size", "signs": "agree"}, "of_which_zero_point_kJ_mol": 13.4, "entropy_at_298_K_J_mol_K": -100.9, "parting": ["Co–Cl 2.66 Å, order 0.29"], "forming": ["H–Cl 1.37 Å, order 0.72"], "other_bonds_between_the_two": ["Co–H 1.76 Å, order 0.22"], "charge_on_the_first_reactants_atoms_e": -0.09, "spin_on_them": 2.01, "structure_Å": "Co 0.00 0.00 0.00; C 2.02 -1.80 1.13; H 2.41 -2.77 1.50; H 2.27 -1.01 1.85; H 2.50 -1.55 0.18; N 0.56 -1.85 0.95; C -0.08 -2.09 2.25; H 0.27 -3.04 2.69; H -1.17 -2.13 2.13; H 0.15 -1.27 2.94; C 0.18 -2.87 -0.03; H 0.17 -3.88 0.43; H 0.95 -2.89 -0.82; C -1.18 -2.56 -0.65; H -1.95 -2.55 0.14; H -1.46 -3.36 -1.36; N -1.18 -1.24 -1.29; C -0.46 -1.25 -2.57; H -0.44 -0.24 -2.98; H 0.58 -1.56 -2.43; H -0.94 -1.94 -3.30; C -2.55 -0.77 -1.51; H -3.11 -1.44 -2.19; H -2.52 0.24 -1.94; H -3.08 -0.71 -0.55; Cl 1.35 1.59 -0.60; Cl -1.95 0.71 1.66; H -0.87 1.19 0.96"}], "lowest_complexes_found": [{"what": "the reactants' complex", "enthalpy_over_the_free_reactants_at_298_K_kJ_mol": {"ωB97M-V": -81.9, "PW6B95-D3(BJ)": -87.2, "PBE0-D3(BJ)": -82.2, "r²SCAN-D4": -122.2, "range": "40.3 kJ/mol, 43% of their mean size", "signs": "agree"}, "entropy_at_298_K_J_mol_K": -115.8, "parting": ["Co–Cl 2.19 Å, order 0.91"], "forming": ["H–Cl 2.45 Å, order 0.00"], "other_bonds_between_the_two": ["Co–H 1.45 Å, order 0.80"], "charge_on_the_first_reactants_atoms_e": 0.01, "spin_on_them": 2.17}]}], "rates": {"°C": [100, 200, 300, 400], "log10_rate_constant_cm3_per_molecule_and_s": {"ωB97M-V": [-8.7, -8.6, -8.6, -8.6], "PW6B95-D3(BJ)": [-8.7, -8.6, -8.6, -8.6], "PBE0-D3(BJ)": [-8.7, -8.6, -8.6, -8.6], "r²SCAN-D4": [-8.7, -8.6, -8.6, -8.5], "range": [0.0, 0.0, 0.0, 0.1]}, "ωB97M-V_log10_chance_per_collision": [0.0, 0.0, 0.0, 0.0], "ωB97M-V_limited_at_300_°C_by": "the reactants' meeting, so this is only a ceiling, and the need to line up can make the real rate far lower", "ωB97M-V_tunnelling_factor_at_the_highest_saddle": [1.0, 1.0, 1.0, 1.0]}, "doubts": ["Some of these results are doubtful; see the notes after them."], "notes_on_the_results": {"doubts": ["Its highest saddle lies below the free reactants in electronic energy, where transition-state theory overstates the rate. No barrier was sought on the way into the complex before it."]}, "run_times": ["search over shapes, conformers and spins, with the learned potential OrbMol-v2, 2 runs (26 to 27 atoms): 81 to 89 s each on 16 vCPUs (AMD EPYC).", "ωB97X-D3(BJ) relaxations and vibrations, and single points in four functionals, in PySCF, 2 runs (26 to 27 atoms): 5,452 to 9,839 s each on 16 vCPUs (AMD EPYC).", "ωB97X-D3(BJ) relaxations and vibrations, and single points in four functionals, in PySCF, 2 runs (1 to 2 atoms): 3 to 8 s each on 4 vCPUs (AMD EPYC).", "search over shapes, conformers and spins, with the learned potential OrbMol-v2 (2 atoms): 10 s on 4 vCPUs (AMD EPYC).", "search for a reaction's path, with the learned potential OrbMol-v2, 2 runs (28 atoms): 833 to 946 s each on 16 vCPUs (AMD EPYC).", "ωB97X-D3(BJ) saddle search and vibrations, and single points in four functionals, in PySCF (28 atoms): 18,599 s on 16 vCPUs (AMD EPYC).", "ωB97X-D3(BJ) relaxation of a complex, its vibrations, and single points in four functionals, in PySCF (28 atoms): 6,279 s on 16 vCPUs (AMD EPYC)."]}